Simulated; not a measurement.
{"series": "Diffusion of Ir along the Σ3 (111)[1-10] symmetric tilt boundary of metals", "what_changes": "the host", "about": "These values are gathered from the members' own records, and the series may have further members that aren't given here. A pair of members is compared in the methods that have both. The methods disagree on it if two put it in opposite orders, each by more than any stated margin, and it's otherwise too close to tell if one is within that margin. Signs are counted likewise. A percentage is null where the mean size is within the margin. Agreement between methods doesn't show that they're right.", "quantities": [{"quantity": "activation energy in the easiest direction, in eV", "methods_and_checks": ["r²SCAN forms and saddles in the DFT code, from a learned potential's search, with the other methods as single points on those structures, scaled to their own lattices. They're at 0 K, with one defect in a small periodic cell. Each activation energy counts from the lowest state in its own cell, so a boundary that binds the mover can have a higher one than the crystal and still carry more. H, B, C, N and O were made to travel only as interstitials. This sort missed its lab check, of activation energies in metals. Differences between guests in one metal were off by 0.41 eV, or 148% of their measured size. Differences between metals' self-diffusion were off by 0.50 eV, or 54% of their measured size. Most guests' measurements are of the triple product, which includes segregation, and were compared with the route's top over the guest in the perfect crystal. The median of three of our higher-energy boundaries stood for a polycrystal. Each was taken in its easiest direction, though a real polycrystal needs the harder ones too."], "members": [{"member": "Cu (fcc)", "r²SCAN": 2.56, "PBEsol": 2.64, "RPBE": 2.29}, {"member": "Mo (bcc)", "r²SCAN": 2.14, "PBEsol": 2.23, "RPBE": 2.0}], "agreement": {"margin": 0.05, "all methods": {"on_each_member's_sign": {"agree": 2, "disagree": 0}, "on_each_pair's_order": {"agree": 1, "disagree": 0}}, "PBEsol against r²SCAN": {"on_each_member's_sign": {"agree": 2, "disagree": 0}, "on_each_pair's_order": {"agree": 1, "disagree": 0}, "mean_difference": 0.085, "mean_absolute_difference_as_percent_of_the_mean_size": 3.6, "mean_absolute_difference_in_changes_between_members_as_percent_of_their_mean_size": 2.4}, "RPBE against r²SCAN": {"on_each_member's_sign": {"agree": 2, "disagree": 0}, "on_each_pair's_order": {"agree": 1, "disagree": 0}, "mean_difference": -0.205, "mean_absolute_difference_as_percent_of_the_mean_size": 8.7, "mean_absolute_difference_in_changes_between_members_as_percent_of_their_mean_size": 31.0}}}, {"quantity": "segregation energy of the lowest state, in eV (negative where it's bound)", "methods_and_checks": ["r²SCAN forms and saddles in the DFT code, from a learned potential's search, with the other methods as single points on those structures, scaled to their own lattices. They're at 0 K, with one defect in a small periodic cell. Each activation energy counts from the lowest state in its own cell, so a boundary that binds the mover can have a higher one than the crystal and still carry more. H, B, C, N and O were made to travel only as interstitials. This sort missed its lab check, of activation energies in metals. Differences between guests in one metal were off by 0.41 eV, or 148% of their measured size. Differences between metals' self-diffusion were off by 0.50 eV, or 54% of their measured size. Most guests' measurements are of the triple product, which includes segregation, and were compared with the route's top over the guest in the perfect crystal. The median of three of our higher-energy boundaries stood for a polycrystal. Each was taken in its easiest direction, though a real polycrystal needs the harder ones too."], "members": [{"member": "Cu (fcc)", "r²SCAN": 0.02, "PBEsol": 0.03, "RPBE": 0.02}, {"member": "Mo (bcc)", "r²SCAN": -1.47, "PBEsol": -1.37, "RPBE": -1.35}], "agreement": {"margin": 0.05, "all methods": {"on_each_member's_sign": {"agree": 1, "disagree": 0, "too_close_to_tell": 1}, "on_each_pair's_order": {"agree": 1, "disagree": 0}}, "PBEsol against r²SCAN": {"on_each_member's_sign": {"agree": 1, "disagree": 0, "too_close_to_tell": 1}, "on_each_pair's_order": {"agree": 1, "disagree": 0}, "mean_difference": 0.055, "mean_absolute_difference_as_percent_of_the_mean_size": 7.4, "mean_absolute_difference_in_changes_between_members_as_percent_of_their_mean_size": 6.0}, "RPBE against r²SCAN": {"on_each_member's_sign": {"agree": 1, "disagree": 0, "too_close_to_tell": 1}, "on_each_pair's_order": {"agree": 1, "disagree": 0}, "mean_difference": 0.06, "mean_absolute_difference_as_percent_of_the_mean_size": 8.1, "mean_absolute_difference_in_changes_between_members_as_percent_of_their_mean_size": 8.1}}}, {"quantity": "activation energy in the easiest direction less the perfect crystal's, in eV", "methods_and_checks": ["r²SCAN forms and saddles in the DFT code, from a learned potential's search, with the other methods as single points on those structures, scaled to their own lattices. They're at 0 K, with one defect in a small periodic cell. Each activation energy counts from the lowest state in its own cell, so a boundary that binds the mover can have a higher one than the crystal and still carry more. H, B, C, N and O were made to travel only as interstitials. This sort missed its lab check, of activation energies in metals. Differences between guests in one metal were off by 0.41 eV, or 148% of their measured size. Differences between metals' self-diffusion were off by 0.50 eV, or 54% of their measured size. Most guests' measurements are of the triple product, which includes segregation, and were compared with the route's top over the guest in the perfect crystal. The median of three of our higher-energy boundaries stood for a polycrystal. Each was taken in its easiest direction, though a real polycrystal needs the harder ones too."], "members": [{"member": "Cu (fcc)", "r²SCAN": -0.08, "PBEsol": -0.08, "RPBE": -0.06}, {"member": "Mo (bcc)", "r²SCAN": -1.64, "PBEsol": -1.39, "RPBE": -1.36}], "agreement": {"margin": 0.05, "all methods": {"on_each_member's_sign": {"agree": 2, "disagree": 0}, "on_each_pair's_order": {"agree": 1, "disagree": 0}}, "PBEsol against r²SCAN": {"on_each_member's_sign": {"agree": 2, "disagree": 0}, "on_each_pair's_order": {"agree": 1, "disagree": 0}, "mean_difference": 0.125, "mean_absolute_difference_as_percent_of_the_mean_size": 14.5, "mean_absolute_difference_in_changes_between_members_as_percent_of_their_mean_size": 16.0}, "RPBE against r²SCAN": {"on_each_member's_sign": {"agree": 2, "disagree": 0}, "on_each_pair's_order": {"agree": 1, "disagree": 0}, "mean_difference": 0.15, "mean_absolute_difference_as_percent_of_the_mean_size": 17.4, "mean_absolute_difference_in_changes_between_members_as_percent_of_their_mean_size": 16.7}}}, {"quantity": "activation energy of that mover's dilute flux in the easiest direction less the perfect crystal's, in eV (with the segregation energy counted)", "methods_and_checks": ["r²SCAN forms and saddles in the DFT code, from a learned potential's search, with the other methods as single points on those structures, scaled to their own lattices. They're at 0 K, with one defect in a small periodic cell. Each activation energy counts from the lowest state in its own cell, so a boundary that binds the mover can have a higher one than the crystal and still carry more. H, B, C, N and O were made to travel only as interstitials. This sort missed its lab check, of activation energies in metals. Differences between guests in one metal were off by 0.41 eV, or 148% of their measured size. Differences between metals' self-diffusion were off by 0.50 eV, or 54% of their measured size. Most guests' measurements are of the triple product, which includes segregation, and were compared with the route's top over the guest in the perfect crystal. The median of three of our higher-energy boundaries stood for a polycrystal. Each was taken in its easiest direction, though a real polycrystal needs the harder ones too."], "members": [{"member": "Cu (fcc)", "r²SCAN": -0.06, "PBEsol": -0.06, "RPBE": -0.05}, {"member": "Mo (bcc)", "r²SCAN": -3.11, "PBEsol": -2.76, "RPBE": -2.71}], "agreement": {"margin": 0.05, "all methods": {"on_each_member's_sign": {"agree": 1, "disagree": 0, "too_close_to_tell": 1}, "on_each_pair's_order": {"agree": 1, "disagree": 0}}, "PBEsol against r²SCAN": {"on_each_member's_sign": {"agree": 2, "disagree": 0}, "on_each_pair's_order": {"agree": 1, "disagree": 0}, "mean_difference": 0.175, "mean_absolute_difference_as_percent_of_the_mean_size": 11.0, "mean_absolute_difference_in_changes_between_members_as_percent_of_their_mean_size": 11.5}, "RPBE against r²SCAN": {"on_each_member's_sign": {"agree": 1, "disagree": 0, "too_close_to_tell": 1}, "on_each_pair's_order": {"agree": 1, "disagree": 0}, "mean_difference": 0.205, "mean_absolute_difference_as_percent_of_the_mean_size": 12.9, "mean_absolute_difference_in_changes_between_members_as_percent_of_their_mean_size": 12.8}}}]}